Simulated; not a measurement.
{"material": "C2/m CuAl(001) on Pa-3 PtAs₂(100)", "family": "metals on semiconductors and insulators", "design": {"substrate": "PtAs2", "film": "CuAl", "fit": 1}, "method": "One abrupt interface between two stoichiometric slabs in vacuum, at 0 K, with the film strained to the substrate. Indices are on the axes of each space group's standard setting. Each crystal was relaxed beforehand in r²SCAN+rVV10 in VASP. The learned potential PET-MAD ranked its faces and endings, and with D3 chose the arrangement, and but for magnetic metals and some other magnets set the film's thinning and inner displacements and each slab's far face, which DFT holds as they are. r²SCAN+rVV10 in our DFT code (PAW, 480 eV, dipole correction) relaxed up to 6 Å on each side of the interface, and the same atoms of each slab alone, for up to three pairs of endings. The values are those of the pair with the highest work of separation less the cost of its two cuts, which is the potential's less what the bare slabs gain in DFT. Band edges are those of the unstrained bulk crystals in HSE06, plus any spin–orbit shift, lined up by the atoms' potentials in each slab's middle, and followed to the interface along any field there. The spin–orbit shifts of PtAs₂ are from r²SCAN in VASP.", "check_against_measurements": {"summary": "The barriers were compared with published measurements on 249 pairs, whatever face was measured and with a pair's two barriers related by its measured gap, and were 0.45 eV off for electrons and 0.53 for holes (root mean square), with the largest misses on wide gaps. Their differences between two substrates under one metal beat predicting none, though for electrons only narrowly without the gaps of over 5 eV, but those between two metals on one substrate didn't: they were 0.44 eV off against 0.38, though 70% of those measured at 0.2 eV or more had the right sign. The works were compared with those of 62 pairs, mostly from liquid drops on ceramics or glass and then raised by 28% (the median by which the solid metals' calculated surface energies exceed their liquids' measured surface tensions), and were 0.76 J/m² too high on average, most of all on nitrides, SiC and diamond, and their differences were worse than predicting none (1.04 against 0.54 J/m²). The dipole is unchecked. Where two metals' barriers were calculated to differ by 0.65 eV or more, the measured difference was typically a third of that, so a ranking of metals is the calculation's, and may not hold in real contacts. The 25 electron barriers that were calculated at 0.6 eV or less, with 1.5 eV or more for holes, were 0.5 eV too low on average. About a fifth of the library was added after this comparison: most of its magnets, ordered alloys and semimetals, every crystal of over 24 atoms, and those with Pr, Nd or a noble gas. Eleven electron barriers with those metals, seven of them Cr's, were then 0.77 eV off, or 0.43 without Cr on BN, which was 2.2 eV too low. Three more were stopped unfinished.", "properties": {"electron barrier": {"bar": "missed, with an error in a change of substrate of 0.63 eV, against a bar of 0.40 and 1.31 for predicting no change", "least_change_taken_as_resolved": "0.65 eV"}, "hole barrier": {"bar": "missed, with an error in a change of substrate of 0.80 eV, against a bar of 0.40 and 1.71 for predicting no change", "least_change_taken_as_resolved": "0.8 eV"}}, "failed": {"a barrier's change between two metals on one substrate": "an error of 0.44 eV, against a bar of 0.40 and 0.38 for predicting no change", "work of separation": "an error in a change of 1.04 J/m², against a bar of 0.45 and 0.54 for predicting no change"}}, "known_limit": "Against measurements of liquid metals on crystals with a gap, this method's works of separation did worse than predicting no change. They are those of ideal, clean faces, and can be many times the measured ones, above all on diamond, SiC and nitrides.", "warnings": ["Nothing tests how far the two crystals would react in time, or whether this interface could be grown. Other faces, endings or oxygen contents can give very different values."], "caution": "Some of these results are doubtful; see the notes after them.", "substrate": {"formula": "PtAs2", "space_group": "Pa-3", "lattice_lengths_A": [5.996, 5.996, 5.996], "face": "(100)", "cells_in_the_ending": 1, "outer_planes_before_relaxing": "As₂, Pt₂ at 0.7 Å, As₂ at 1.4 Å, As₂ at 3.0 Å", "on_the_relaxed_bare_face": "each element's outermost atom lies at a depth of 0.0 Å for As and 0.8 Å for Pt", "hse06_gap_eV": 0.64, "r2scan_rvv10_gap_without_spin_orbit_coupling_eV": 0.44, "spin_orbit_coupling_included": true, "bare_ionisation_energy_eV": 5.54, "bare_electron_affinity_eV": 4.9}, "film": {"formula": "CuAl", "space_group": "C2/m", "lattice_lengths_A": [11.932, 4.062, 6.834], "face": "(001)", "cells_in_the_ending": 1, "outer_planes_before_relaxing": "Cu₂, Al₂ at 1.4 Å, Al at 1.7 Å, Cu₂ at 3.0 Å", "on_the_relaxed_bare_face": "each element's outermost atom lies at a depth of 0.0 Å for Cu and 1.1 Å for Al", "note": "The lattice lengths are the unstrained crystal's, and the bare levels the strained film's.", "bare_work_function_eV": 4.44}, "fit": "3 cells of CuAl(001) on 2 of PtAs₂(100), with [1-30] along [011], in 71.9 Å² and 186 atoms; the film is strained by +0.5% and −1.6% in the plane and +0.4% along its normal", "values": {"electron_barrier_eV": 0.24, "hole_barrier_eV": 0.4, "work_of_separation_J_per_m2": 2.05, "shortest_distance_across_A": 2.25, "interface_dipole_eV": -0.7}, "standard_errors": {}, "definitions": {"electron_barrier_eV": "The substrate's conduction edge less the Fermi level.", "hole_barrier_eV": "The Fermi level less the substrate's valence edge.", "work_of_separation_J_per_m2": "The energy to part the interface into two relaxed slabs, with the film still strained.", "shortest_distance_across_A": "The shortest distance between an atom of the substrate and one of the film.", "interface_dipole_eV": "How far joining raises the film's levels against the substrate's, from where a common vacuum level puts them."}, "search": ["the learned potential PET-MAD, with D3's dispersion, relaxed 96 placings of 3 pairs of endings, and has a work of separation of 2.36 J/m² for this one", "PtAs₂ ends, before relaxing and in one cell of its face, in As₂, Pt₂ at 0.7 Å, As₂ at 1.4 Å, As₂ at 3.0 Å", "CuAl ends, before relaxing and in one cell of its face, in Cu₂, Al₂ at 1.4 Å, Al at 1.7 Å, Cu₂ at 3.0 Å"], "other_endings": ["in the same DFT with CuAl ending in Cu₂, CuAl₂ at 1.3 Å, Cu₂ at 2.7 Å, which ranks 0.12 J/m² behind: electron barrier 0.24 eV, hole barrier 0.40 eV, dipole −0.34 eV and work of separation 2.06 J/m², with a bare work function of 4.81 eV for CuAl and Cu–As nearest across (its joined cell's furthest atom, of Cu, moved 0.31 Å; less sure, for states deep in a bare slab's gap)", "in the same DFT with CuAl ending in CuAl₂, Cu₂ at 1.3 Å, Al₂ at 2.7 Å, which ranks 0.17 J/m² behind: electron barrier 0.25 eV, hole barrier 0.39 eV, dipole −1.21 eV and work of separation 1.89 J/m², with a bare work function of 3.94 eV for CuAl and Cu–As nearest across (its joined cell's furthest atom, of Al, moved 0.58 Å; less sure, for states deep in a bare slab's gap)"], "bonding": "shortest distance across 2.25 Å (Cu–As, the film's atom first); contacts within 1.17 times their covalent radii and 0.7 Å of both atoms' shortest: Cu–As 9.7 per nm² at 2.25–2.93 Å, Cu–Pt 8.3 per nm² at 2.52–3.00 Å, Al–As 1.4 per nm² at 2.73 Å", "structure": {"cell_A": [[5.996, 5.996, 0.0], [-5.996, 5.996, 0.0], [0.0, 0.0, 53.76]], "symbols": "As As Pt Pt As As As As Pt Pt As As As As Pt Pt As As As As Pt Pt As As As As Pt Pt As As As As Pt Pt As As As As Pt Pt As As As As Pt Pt As As As As Pt Pt As As As As Pt Pt As As As As Pt Pt As As As As Pt Pt As As As As Pt Pt As As As As Pt Pt As As As As Pt Pt As As As As Pt Pt As As Al Cu Al Cu Cu Al Al Al Cu Cu Al Cu Al Cu Cu Al Al Al Cu Cu Al Cu Al Cu Cu Al Al Al Cu Cu Al Cu Al Cu Cu Al Al Al Cu Cu Al Cu Al Cu Cu Al Al Al Cu Cu Al Cu Al Cu Cu Al Al Al Cu Cu Al Cu Al Cu Cu Al Al Al Cu Cu Al Cu Al Cu Cu Al Al Al Cu Cu Al Cu Al Cu Cu Al Al Al Cu Cu", "substrate_atoms": 96, "positions_from_the_learned_potential_A": [[3.76, 3.82, 7.29], [-0.77, 6.82, 7.3], [-0.06, 3.02, 8.07], [-2.94, 6.02, 8.08], [2.29, 2.33, 8.53], [0.7, 5.33, 8.53], [3.7, 5.29, 10.29], [-0.71, 8.29, 10.29], [0.01, 11.99, 10.94], [2.99, 2.99, 10.94], [-3.71, 6.7, 11.63], [0.71, 3.7, 11.62], [3.7, 3.7, 13.24], [-0.7, 6.69, 13.24], [-0.0, 3.0, 13.93], [-3.0, 6.0, 13.93], [2.3, 2.3, 14.63], [0.7, 5.3, 14.63], [3.7, 5.3, 16.23], [-0.7, 8.3, 16.23], [0.0, 0.0, 16.93], [3.0, 3.0, 16.93], [-3.7, 6.69, 17.63], [0.7, 3.7, 17.63], [3.7, 3.7, 19.23], [-0.7, 6.69, 19.23], [-0.0, 3.0, 19.93], [-3.0, 6.0, 19.93], [2.3, 2.3, 20.63], [0.7, 5.3, 20.63], [3.7, 5.3, 22.23], [-0.7, 8.3, 22.23], [0.0, 0.0, 22.93], [3.0, 3.0, 22.93], [-3.7, 6.69, 23.62], [0.7, 3.7, 23.62], [3.7, 3.71, 25.23], [-0.69, 6.69, 25.24], [0.01, 2.99, 25.95], [-2.98, 5.98, 25.9], [-3.68, 8.29, 26.58], [0.69, 5.3, 26.65], [3.71, 5.29, 28.29], [-0.68, 8.29, 28.29], [-0.01, 11.97, 28.85], [-2.99, 8.99, 28.87], [-3.8, 6.75, 29.42], [0.78, 3.75, 29.67], [-2.23, 3.82, 7.29], [-0.77, 0.82, 7.3], [-0.06, 9.02, 8.07], [3.06, 6.02, 8.08], [2.29, 8.33, 8.53], [-5.29, 5.33, 8.53], [-2.3, 5.29, 10.29], [-0.71, 2.29, 10.29], [0.01, 5.99, 10.94], [2.99, 8.99, 10.94], [2.29, 6.7, 11.63], [0.71, 9.7, 11.62], [-2.3, 3.7, 13.24], [5.3, 6.69, 13.24], [-0.0, 8.99, 13.93], [3.0, 6.0, 13.93], [2.3, 8.3, 14.63], [0.7, 11.29, 14.63], [-2.3, 5.3, 16.23], [-0.7, 2.3, 16.23], [-0.0, 6.0, 16.93], [3.0, 8.99, 16.93], [2.3, 6.69, 17.63], [0.7, 9.69, 17.63], [-2.3, 3.7, 19.23], [5.3, 6.69, 19.23], [-0.0, 8.99, 19.93], [3.0, 6.0, 19.93], [2.3, 8.3, 20.63], [0.7, 11.29, 20.63], [-2.3, 5.3, 22.23], [-0.7, 2.3, 22.23], [-0.0, 6.0, 22.93], [3.0, 8.99, 22.93], [2.3, 6.69, 23.62], [0.7, 9.69, 23.62], [-2.29, 3.68, 25.23], [-0.7, 0.7, 25.23], [-0.0, 8.99, 25.92], [3.0, 6.0, 25.94], [2.3, 8.3, 26.59], [0.7, 11.28, 26.58], [-2.31, 5.28, 28.25], [-0.7, 2.29, 28.28], [-0.02, 5.99, 28.96], [3.0, 8.99, 28.84], [2.31, 6.72, 29.7], [0.74, 9.74, 29.67], [2.88, 6.42, 46.47], [1.47, 8.41, 46.44], [0.08, 2.42, 46.31], [-2.31, 2.42, 45.3], [5.23, 6.42, 45.23], [1.36, 8.42, 43.95], [3.38, 6.42, 43.71], [-0.63, 2.42, 43.45], [1.49, 6.42, 42.25], [3.11, 8.42, 42.2], [-5.22, 6.42, 40.94], [-0.67, 2.42, 40.92], [3.88, 6.42, 40.9], [1.54, 6.42, 39.65], [3.17, 8.41, 39.56], [-0.72, 2.43, 38.34], [1.29, 8.41, 38.1], [3.29, 6.4, 37.87], [5.4, 6.43, 36.65], [1.03, 2.41, 36.56], [-1.3, 2.42, 35.33], [3.24, 6.42, 35.28], [1.81, 8.42, 35.29], [5.44, 6.42, 34.01], [1.09, 2.41, 33.97], [3.12, 6.39, 32.73], [-0.74, 2.42, 32.46], [1.18, 8.49, 32.32], [3.27, 8.39, 31.26], [4.97, 6.43, 31.12], [-3.12, 4.42, 46.47], [-4.53, 6.42, 46.44], [0.08, 6.42, 46.31], [-2.31, 6.42, 45.3], [-0.76, 4.42, 45.23], [-4.63, 6.42, 43.95], [-2.61, 4.42, 43.71], [-0.63, 6.42, 43.45], [1.49, 10.41, 42.25], [-2.89, 6.42, 42.2], [0.77, 4.42, 40.94], [-0.67, 6.42, 40.92], [-2.12, 4.42, 40.9], [1.54, 10.42, 39.65], [-2.82, 6.41, 39.56], [-0.72, 6.43, 38.34], [-4.71, 6.42, 38.1], [-2.7, 4.4, 37.87], [-0.59, 4.43, 36.65], [1.03, 6.41, 36.56], [-1.3, 6.42, 35.29], [-2.74, 4.42, 35.31], [-4.19, 6.41, 35.27], [-0.54, 4.41, 34.02], [1.06, 6.41, 34.0], [-2.81, 4.41, 32.79], [-0.6, 6.43, 32.35], [-4.78, 6.42, 32.28], [-2.64, 6.4, 31.33], [-1.13, 4.4, 31.0], [-3.12, 8.41, 46.47], [1.47, 4.42, 46.44], [0.08, 10.41, 46.31], [3.68, 4.42, 45.3], [-0.76, 8.42, 45.23], [1.36, 4.42, 43.95], [-2.61, 8.42, 43.71], [-0.63, 10.42, 43.45], [1.49, 2.42, 42.25], [3.11, 4.42, 42.2], [0.77, 8.42, 40.94], [-0.67, 10.42, 40.92], [-2.12, 8.41, 40.9], [1.54, 2.43, 39.65], [3.17, 4.41, 39.56], [-0.72, 10.43, 38.34], [1.29, 4.42, 38.1], [-2.7, 8.4, 37.87], [-0.59, 8.42, 36.65], [1.03, 10.41, 36.56], [-1.31, 10.42, 35.32], [-2.74, 8.41, 35.31], [1.81, 4.41, 35.3], [-0.54, 8.43, 34.04], [1.05, 10.42, 33.97], [-2.76, 8.42, 32.75], [-0.79, 10.4, 32.43], [1.24, 4.34, 32.34], [3.25, 4.44, 31.06], [-1.05, 8.42, 30.9]], "relaxed_positions_A": [[3.76, 3.82, 7.29], [-0.77, 6.82, 7.3], [-0.06, 3.02, 8.07], [-2.94, 6.02, 8.08], [2.29, 2.33, 8.53], [0.7, 5.33, 8.53], [3.7, 5.29, 10.29], [-0.71, 8.29, 10.29], [0.01, 11.99, 10.94], [2.99, 2.99, 10.94], [-3.71, 6.7, 11.63], [0.71, 3.7, 11.62], [3.7, 3.7, 13.24], [-0.7, 6.69, 13.24], [0.0, 3.0, 13.93], [-3.0, 6.0, 13.93], [2.3, 2.3, 14.63], [0.7, 5.3, 14.63], [3.7, 5.3, 16.23], [-0.7, 8.3, 16.23], [0.0, 0.0, 16.93], [3.0, 3.0, 16.93], [-3.7, 6.69, 17.63], [0.7, 3.7, 17.63], [3.7, 3.7, 19.23], [-0.7, 6.69, 19.23], [0.0, 3.0, 19.93], [-3.0, 6.0, 19.93], [2.3, 2.3, 20.63], [0.7, 5.3, 20.63], [3.7, 5.3, 22.23], [-0.7, 8.3, 22.23], [0.0, 0.0, 22.93], [3.0, 3.0, 22.93], [-3.7, 6.69, 23.62], [0.7, 3.7, 23.62], [3.7, 3.71, 25.22], [-0.68, 6.7, 25.24], [0.01, 3.0, 25.95], [-2.98, 6.0, 25.9], [-3.67, 8.3, 26.59], [0.71, 5.3, 26.64], [3.73, 5.33, 28.27], [-0.64, 8.33, 28.27], [-0.0, 12.01, 28.86], [-2.95, 9.01, 28.87], [-3.78, 6.78, 29.45], [0.83, 3.81, 29.68], [-2.23, 3.82, 7.29], [-0.77, 0.82, 7.3], [-0.06, 9.02, 8.07], [3.06, 6.02, 8.08], [2.29, 8.33, 8.53], [-5.29, 5.33, 8.53], [-2.3, 5.29, 10.29], [-0.71, 2.29, 10.29], [0.01, 5.99, 10.94], [2.99, 8.99, 10.94], [2.29, 6.7, 11.63], [0.71, 9.7, 11.62], [-2.3, 3.7, 13.24], [5.3, 6.69, 13.24], [0.0, 8.99, 13.93], [3.0, 6.0, 13.93], [2.3, 8.3, 14.63], [0.7, 11.29, 14.63], [-2.3, 5.3, 16.23], [-0.7, 2.3, 16.23], [0.0, 6.0, 16.93], [3.0, 8.99, 16.93], [2.3, 6.69, 17.63], [0.7, 9.69, 17.63], [-2.3, 3.7, 19.23], [5.3, 6.69, 19.23], [0.0, 8.99, 19.93], [3.0, 6.0, 19.93], [2.3, 8.3, 20.63], [0.7, 11.29, 20.63], [-2.3, 5.3, 22.23], [-0.7, 2.3, 22.23], [0.0, 6.0, 22.93], [3.0, 8.99, 22.93], [2.3, 6.69, 23.62], [0.7, 9.69, 23.62], [-2.29, 3.69, 25.23], [-0.69, 0.71, 25.23], [0.01, 9.0, 25.9], [3.0, 6.0, 25.92], [2.3, 8.29, 26.6], [0.72, 11.28, 26.57], [-2.3, 5.32, 28.24], [-0.66, 2.33, 28.3], [0.0, 6.03, 28.95], [3.03, 9.03, 28.85], [2.33, 6.77, 29.66], [0.75, 9.76, 29.65], [2.83, 6.39, 46.56], [1.42, 8.39, 46.54], [0.03, 2.39, 46.41], [-2.36, 2.4, 45.4], [5.18, 6.39, 45.33], [1.31, 8.39, 44.05], [3.33, 6.39, 43.81], [-0.68, 2.4, 43.55], [1.45, 6.39, 42.35], [3.06, 8.39, 42.29], [-5.27, 6.39, 41.04], [-0.72, 2.4, 41.02], [3.83, 6.39, 40.99], [1.5, 6.4, 39.74], [3.12, 8.38, 39.66], [-0.77, 2.41, 38.43], [1.24, 8.39, 38.2], [3.25, 6.38, 37.97], [5.35, 6.4, 36.75], [0.99, 2.39, 36.66], [-1.32, 2.39, 35.37], [3.21, 6.39, 35.36], [1.74, 8.39, 35.37], [5.43, 6.39, 34.1], [1.1, 2.38, 33.99], [3.12, 6.36, 32.75], [-0.76, 2.4, 32.49], [1.15, 8.47, 32.3], [3.26, 8.35, 31.27], [4.94, 6.4, 31.11], [-3.17, 4.39, 46.56], [-4.58, 6.39, 46.54], [0.03, 6.39, 46.41], [-2.36, 6.39, 45.4], [-0.81, 4.39, 45.33], [-4.68, 6.39, 44.05], [-2.66, 4.39, 43.81], [-0.68, 6.39, 43.55], [1.45, 10.39, 42.35], [-2.94, 6.39, 42.29], [0.72, 4.39, 41.04], [-0.72, 6.39, 41.02], [-2.17, 4.39, 40.99], [1.5, 10.4, 39.74], [-2.87, 6.38, 39.66], [-0.77, 6.41, 38.43], [-4.76, 6.39, 38.2], [-2.75, 4.38, 37.97], [-0.64, 4.4, 36.75], [0.99, 6.38, 36.66], [-1.31, 6.39, 35.34], [-2.78, 4.39, 35.37], [-4.25, 6.39, 35.36], [-0.56, 4.38, 34.08], [1.05, 6.38, 34.03], [-2.81, 4.37, 32.79], [-0.63, 6.39, 32.38], [-4.82, 6.39, 32.26], [-2.65, 6.38, 31.35], [-1.2, 4.36, 30.88], [-3.17, 8.39, 46.56], [1.42, 4.39, 46.54], [0.03, 10.39, 46.41], [3.63, 4.39, 45.4], [-0.81, 8.39, 45.33], [1.31, 4.39, 44.05], [-2.66, 8.39, 43.81], [-0.68, 10.39, 43.55], [1.45, 2.39, 42.35], [3.06, 4.39, 42.29], [0.72, 8.39, 41.04], [-0.72, 10.39, 41.02], [-2.17, 8.39, 40.99], [1.5, 2.4, 39.74], [3.12, 4.38, 39.66], [-0.77, 10.4, 38.43], [1.24, 4.39, 38.2], [-2.75, 8.38, 37.97], [-0.64, 8.4, 36.75], [0.99, 10.38, 36.66], [-1.32, 10.4, 35.39], [-2.78, 8.39, 35.39], [1.75, 4.39, 35.39], [-0.56, 8.41, 34.11], [1.06, 10.41, 34.0], [-2.75, 8.4, 32.79], [-0.81, 10.39, 32.48], [1.21, 4.32, 32.34], [3.25, 4.39, 31.1], [-1.06, 8.4, 30.88]], "largest_force_eV_per_A": 0.013}, "notes_on_the_results": {"warnings": ["Alone, the slab of PtAs₂ has states deep in its gap, as a face that isn't fully reconstructed does. Its bare levels, the dipole and the work may therefore be far from a real surface's, and so may the line-up where the crystals hardly bond.", "The comparison with measurements had no search of the whole zone, and took every spin–orbit shift from r²SCAN, so it doesn't test how the edges of PtAs₂ are found here."]}, "run_times": ["structure search with the learned potential PET-MAD and D3 (186 atoms): 941 s on 16 vCPUs (AMD EPYC).", "r²SCAN+rVV10 potentials and edges of a bulk crystal in our DFT code (12 atoms): 6 s on 16 vCPUs (AMD EPYC).", "HSE06 band edges of a bulk crystal in our DFT code (12 atoms): 10 s on 16 vCPUs (AMD EPYC).", "r²SCAN+rVV10 relaxation of a slab in our DFT code, 7 runs (90 to 186 atoms): 64 to 691 s each on 16 vCPUs (AMD EPYC, Intel Xeon).", "r²SCAN+rVV10 single point of a slab in our DFT code, 7 runs (90 to 186 atoms): 63 to 1,742 s each on 16 vCPUs (AMD EPYC, Intel Xeon).", "HSE06 band edges of PtAs₂, at listed points and over the zone, in our DFT code (12 atoms): 17 s on 16 vCPUs (AMD EPYC)."]}